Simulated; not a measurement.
{"formula": "Ra3In2Bi4", "space_group": "C2/m", "property": "plasma frequency and Fermi velocity", "method": {"name": "r²SCAN+rVV10", "program": "The DFT code and BoltzTraP2 26.3.1", "known_error": "In our tests on 28 metals, its plasma frequencies missed the measured ones by 13% in the median and were mostly too high, most of all in the magnets Fe and FeSn, at 1.7 and 2.6 times the measured."}, "notes": ["BoltzTraP2 interpolated the bands from 414 irreducible k-points. The sums over the Fermi surface are at 300 K, without spin–orbit coupling. The plasma frequency is Drude's, unscreened. All electrons are taken to have one mean free path λ, which isn't calculated. Correlations that make electrons heavier are left out.", "The remaining notes are on the crystal's structure and ground state.", "Nearly all the compounds of Ra from which the hull is built are copies of like elements' compounds, so a missing competing phase is likelier than usual."], "caution": "Some of these results are doubtful; see the notes after them.", "values": {"plasma_frequency_eV": 1.14, "rms_fermi_velocity_1e5_m_per_s": 3.91, "resistivity_times_mean_free_path_1e-16_ohm_m2": 158, "lowest_plasma_frequency_eV": 0.76, "highest_plasma_frequency_eV": 1.4, "resistivity_times_mean_free_path_along_best_axis_1e-16_ohm_m2": 106, "resistivity_times_mean_free_path_along_worst_axis_1e-16_ohm_m2": 316}, "structure": {"cell": {"a": 18.278, "b": 4.97, "c": 8.52, "beta": 109.07}, "sites": [["Ra", "2a", 0, 0, 0], ["Ra", "4i", 0.1339, 0, 0.5642], ["In", "4i", 0.333, 0, 0.018], ["Bi", "4i", 0.2139, 0, 0.2018], ["Bi", "4i", 0.4818, 0, 0.2976]], "relaxed_in": "r²SCAN+rVV10", "starting_structure": "a guess, made by putting other elements into another crystal's structure, with its cell estimated from like compounds, by learned potentials and a fit to DFT's volumes"}, "ground_state": {"method": "r²SCAN+rVV10", "program": "dft", "energy_above_hull_meV_per_atom": 0, "magnetic_order": "none"}, "notes_on_the_results": {"notes": ["The plasma frequency is 1.40 eV along b, 1.17 at 18° from the normal to the ab plane and 0.76 at 18° from a, with a root mean square of 1.14. On their own k-mesh, these sums have 0.13 states per eV and atom at the Fermi level.", "The resistivity times λ is 106 × 10⁻¹⁶ Ω m² along b, 157 at 15° from the normal to the ab plane and 316 at 15° from a, with a harmonic mean of 158.", "In this method it has few carriers, whose number rests on a slight overlap of the bands, so these figures are only rough."]}, "run_times": {"this_property": ["r²SCAN+rVV10 single point with band energies, 5 runs (9 atoms, 135 k-points): from 37 s (bands at 60 k-points) to 97 s (bands at 414 k-points) on 16 vCPUs (Intel Xeon), summing to 5.2 min.", "BoltzTraP2, band interpolation and Boltzmann transport, 3 runs (9 atoms): from 2 s (3 bands, 60 irreducible k-points) to 2 s (4 bands, 414 irreducible k-points) on 4 vCPUs (AMD EPYC), summing to 6 s.", "Together these used 84 vCPU-minutes."]}}